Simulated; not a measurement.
{"series": "Wet etching by HF with H₃O⁺, with 3 further water molecules: M(OH)₂F–OM(OH)₃", "what_changes": "the element M", "about": "These values are gathered from the members' own records, and the series may have further members that aren't given here. A pair of members is compared in the methods that have both. The methods disagree on it if two put it in opposite orders, each by more than any stated margin, and it's otherwise too close to tell if one is within that margin. Signs are counted likewise. A percentage is null where the mean size is within the margin. Agreement between methods doesn't show that they're right.", "quantities": [{"quantity": "the free-energy barrier at 25 °C, in kJ/mol, as the largest rise from the separate reactants, their complex or an intermediate", "methods_and_checks": ["Each cluster is a free molecule, whose name gives the bond that breaks after a dash, or as atoms 1 and 2 of its SMILES, and one step's rate isn't a film's etch rate. The functionals' values are def2-TZVPD single points by PySCF 2.15.1, in SMD water unless another continuum is named, on B3LYP-D4's structures, which a learned potential proposed, and with B3LYP-D4's vibrations. Any CCSD(T) is Psi4 1.11's DLPNO, with MP2's correction to the basis limit and ωB97M-V's solvation. The separate reactants are the cluster alone, and the etchant with its waters, each at 1 mol/L but for water, which is pure. Every method's barrier is along the path whose top is the lowest found by ωB97M-V, though it may start from a minimum beside that path, and every method's highest free energy is on that same path, which needn't be the lowest by the other methods. These calculations missed their check against measurements. ωB97M-V's barriers are 13 kJ/mol (17%) off on average for molecules in water, and order 49 of 53 clearly different pairs rightly, but its differences are about as far off as the measured ones are large. Against films' etch rates it's 27 kJ/mol (30%) off for Si, Ge and their compounds, and 44 (54%) too low for metals' oxides. It orders only 24 of 35 clear pairs of films rightly, and wrongly makes nitride faster than silica in dilute HF, and Ge slower than Si in H₂O₂.", "The etchant's parts start together, and the cost of bringing them together from a dilute bath is left out.", {"for": ["Sn(OH)₂F–OSn(OH)₃", "Ti(OH)₂F–OTi(OH)₃", "Zr(OH)₂F–OZr(OH)₃"], "about": "A metal starts with at most four neighbours here, fewer than it has in many solids, and so may react far more easily than its film. Its levels include its uptake of water, which is taken to be fast, so they aren't like for like with a nonmetal's. It can take up only the case's own few waters, which it shares with any second metal, so it may still have too few."}], "members": [{"member": "Si(OH)₂F–OSi(OH)₃", "note": "Associative. Its zero leaves out the coming together of HF and H₃O⁺ from a dilute bath, whose free energy is +21 kJ/mol by ωB97M-V at 1 mol/L, from three waters round each.", "ωB97M-V": 39.5, "PBE0-D3(BJ)": 39.6, "r²SCAN-D4": 35.7, "LC-ωPBE-D3(BJ)": 44.5, "CCSD(T)": 47.9, "ωB97M-V in C-PCM": 43.6}, {"member": "Ge(OH)₂F–OGe(OH)₃", "note": "Associative. Its zero leaves out the coming together of HF and H₃O⁺ from a dilute bath, whose free energy is +21 kJ/mol by ωB97M-V at 1 mol/L, from three waters round each.", "ωB97M-V": 26.0, "PBE0-D3(BJ)": 26.6, "r²SCAN-D4": 29.0, "LC-ωPBE-D3(BJ)": 30.6, "ωB97M-V in C-PCM": 32.9}, {"member": "Sn(OH)₂F–OSn(OH)₃", "note": "Binding first. Its zero leaves out the coming together of HF and H₃O⁺ from a dilute bath, whose free energy is +21 kJ/mol by ωB97M-V at 1 mol/L, from three waters round each.", "ωB97M-V": 65.6, "PBE0-D3(BJ)": 60.7, "r²SCAN-D4": 62.8, "LC-ωPBE-D3(BJ)": 65.6, "ωB97M-V in C-PCM": 78.1}, {"member": "Ti(OH)₂F–OTi(OH)₃", "note": "Binding first. Its zero leaves out the coming together of HF and H₃O⁺ from a dilute bath, whose free energy is +21 kJ/mol by ωB97M-V at 1 mol/L, from three waters round each.", "ωB97M-V": 54.1, "PBE0-D3(BJ)": 56.3, "r²SCAN-D4": 64.4, "LC-ωPBE-D3(BJ)": 46.1, "ωB97M-V in C-PCM": 74.8}, {"member": "Zr(OH)₂F–OZr(OH)₃", "note": "Binding first. Its zero leaves out the coming together of HF and H₃O⁺ from a dilute bath, whose free energy is +21 kJ/mol by ωB97M-V at 1 mol/L, from three waters round each.", "ωB97M-V": 52.6, "PBE0-D3(BJ)": 52.3, "r²SCAN-D4": 47.2, "LC-ωPBE-D3(BJ)": 53.3, "ωB97M-V in C-PCM": 48.0}], "agreement": {"margin": 4.0, "all methods": {"on_each_member's_sign": {"agree": 5, "disagree": 0}, "on_each_pair's_order": {"agree": 7, "disagree": 1, "too_close_to_tell": 2}}, "PBE0-D3(BJ) against ωB97M-V": {"on_each_member's_sign": {"agree": 5, "disagree": 0}, "on_each_pair's_order": {"agree": 9, "disagree": 0, "too_close_to_tell": 1}, "mean_difference": -0.46, "mean_absolute_difference_as_percent_of_the_mean_size": 3.4, "mean_absolute_difference_in_changes_between_members_as_percent_of_their_mean_size": 16.1}, "r²SCAN-D4 against ωB97M-V": {"on_each_member's_sign": {"agree": 5, "disagree": 0}, "on_each_pair's_order": {"agree": 8, "disagree": 0, "too_close_to_tell": 2}, "mean_difference": 0.26, "mean_absolute_difference_as_percent_of_the_mean_size": 10.6, "mean_absolute_difference_in_changes_between_members_as_percent_of_their_mean_size": 40.7}, "LC-ωPBE-D3(BJ) against ωB97M-V": {"on_each_member's_sign": {"agree": 5, "disagree": 0}, "on_each_pair's_order": {"agree": 8, "disagree": 0, "too_close_to_tell": 2}, "mean_difference": 0.46, "mean_absolute_difference_as_percent_of_the_mean_size": 7.7, "mean_absolute_difference_in_changes_between_members_as_percent_of_their_mean_size": 32.6}, "ωB97M-V in C-PCM against ωB97M-V": {"on_each_member's_sign": {"agree": 5, "disagree": 0}, "on_each_pair's_order": {"agree": 8, "disagree": 0, "too_close_to_tell": 2}, "mean_difference": 7.92, "mean_absolute_difference_as_percent_of_the_mean_size": 20.5, "mean_absolute_difference_in_changes_between_members_as_percent_of_their_mean_size": 62.9}}}, {"quantity": "the path's highest free energy above the separate reactants at 25 °C, in kJ/mol", "methods_and_checks": ["Each cluster is a free molecule, whose name gives the bond that breaks after a dash, or as atoms 1 and 2 of its SMILES, and one step's rate isn't a film's etch rate. The functionals' values are def2-TZVPD single points by PySCF 2.15.1, in SMD water unless another continuum is named, on B3LYP-D4's structures, which a learned potential proposed, and with B3LYP-D4's vibrations. Any CCSD(T) is Psi4 1.11's DLPNO, with MP2's correction to the basis limit and ωB97M-V's solvation. The separate reactants are the cluster alone, and the etchant with its waters, each at 1 mol/L but for water, which is pure. Every method's barrier is along the path whose top is the lowest found by ωB97M-V, though it may start from a minimum beside that path, and every method's highest free energy is on that same path, which needn't be the lowest by the other methods. These calculations missed their check against measurements. ωB97M-V's barriers are 13 kJ/mol (17%) off on average for molecules in water, and order 49 of 53 clearly different pairs rightly, but its differences are about as far off as the measured ones are large. Against films' etch rates it's 27 kJ/mol (30%) off for Si, Ge and their compounds, and 44 (54%) too low for metals' oxides. It orders only 24 of 35 clear pairs of films rightly, and wrongly makes nitride faster than silica in dilute HF, and Ge slower than Si in H₂O₂.", "The etchant's parts start together, and the cost of bringing them together from a dilute bath is left out.", {"for": ["Sn(OH)₂F–OSn(OH)₃", "Ti(OH)₂F–OTi(OH)₃", "Zr(OH)₂F–OZr(OH)₃"], "about": "A metal starts with at most four neighbours here, fewer than it has in many solids, and so may react far more easily than its film. Its levels include its uptake of water, which is taken to be fast, so they aren't like for like with a nonmetal's. It can take up only the case's own few waters, which it shares with any second metal, so it may still have too few."}], "members": [{"member": "Si(OH)₂F–OSi(OH)₃", "ωB97M-V": 39.5, "PBE0-D3(BJ)": 39.6, "r²SCAN-D4": 35.7, "LC-ωPBE-D3(BJ)": 44.5, "CCSD(T)": 47.9, "ωB97M-V in C-PCM": 43.6}, {"member": "Ge(OH)₂F–OGe(OH)₃", "ωB97M-V": 26.0, "PBE0-D3(BJ)": 26.6, "r²SCAN-D4": 23.7, "LC-ωPBE-D3(BJ)": 30.6, "ωB97M-V in C-PCM": 32.9}, {"member": "Sn(OH)₂F–OSn(OH)₃", "ωB97M-V": -96.5, "PBE0-D3(BJ)": -74.1, "r²SCAN-D4": -96.2, "LC-ωPBE-D3(BJ)": -91.0, "ωB97M-V in C-PCM": -99.2}, {"member": "Ti(OH)₂F–OTi(OH)₃", "ωB97M-V": -24.7, "PBE0-D3(BJ)": 0.8, "r²SCAN-D4": -17.5, "LC-ωPBE-D3(BJ)": -9.9, "ωB97M-V in C-PCM": -41.3}, {"member": "Zr(OH)₂F–OZr(OH)₃", "ωB97M-V": -107.6, "PBE0-D3(BJ)": -63.7, "r²SCAN-D4": -90.5, "LC-ωPBE-D3(BJ)": -92.5, "ωB97M-V in C-PCM": -152.9}], "agreement": {"margin": 4.0, "all methods": {"on_each_member's_sign": {"agree": 4, "disagree": 0, "too_close_to_tell": 1}, "on_each_pair's_order": {"agree": 9, "disagree": 1}}, "PBE0-D3(BJ) against ωB97M-V": {"on_each_member's_sign": {"agree": 4, "disagree": 0, "too_close_to_tell": 1}, "on_each_pair's_order": {"agree": 9, "disagree": 1}, "mean_difference": 18.5, "mean_absolute_difference_as_percent_of_the_mean_size": 31.4, "mean_absolute_difference_in_changes_between_members_as_percent_of_their_mean_size": 27.0}, "r²SCAN-D4 against ωB97M-V": {"on_each_member's_sign": {"agree": 5, "disagree": 0}, "on_each_pair's_order": {"agree": 9, "disagree": 1}, "mean_difference": 3.7, "mean_absolute_difference_as_percent_of_the_mean_size": 10.4, "mean_absolute_difference_in_changes_between_members_as_percent_of_their_mean_size": 12.3}, "LC-ωPBE-D3(BJ) against ωB97M-V": {"on_each_member's_sign": {"agree": 5, "disagree": 0}, "on_each_pair's_order": {"agree": 9, "disagree": 0, "too_close_to_tell": 1}, "mean_difference": 9.0, "mean_absolute_difference_as_percent_of_the_mean_size": 15.3, "mean_absolute_difference_in_changes_between_members_as_percent_of_their_mean_size": 7.4}, "ωB97M-V in C-PCM against ωB97M-V": {"on_each_member's_sign": {"agree": 5, "disagree": 0}, "on_each_pair's_order": {"agree": 10, "disagree": 0}, "mean_difference": -10.7, "mean_absolute_difference_as_percent_of_the_mean_size": 25.7, "mean_absolute_difference_in_changes_between_members_as_percent_of_their_mean_size": 30.0}}}]}